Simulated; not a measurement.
{"formula": "Y5Sc5Sn6", "space_group": "Amm2", "property": "magnetic ordering temperature, exchange couplings and magnons", "method": {"name": "r²SCAN linear response, with a classical Monte Carlo", "program": "The DFT code and UppASD 6.0.2"}, "notes": ["The spins are turned slightly, with all the electrons free to relax, and the energy is mapped on E = −Σ J e·e over pairs of unit vectors, so a positive J favours parallel spins.", "The model leaves out anisotropy, which can hold a collinear order against a small gain.", "The Curie–Weiss temperature is much rougher than an ordering temperature, and can have the wrong sign where couplings compete.", "A coupling's neighbours are the number of such pairs that an atom of its first site has, on average.", "An element's sites are numbered as they come in the structure.", "The values leave out spin–orbit coupling."], "caution": "Some of these results are doubtful; see the notes after them.", "structure": {"cell": {"a": 6.264, "b": 15.059, "c": 8.757}, "sites": [["Y", "2a", 0, 0, 0], ["Y", "4d", 0, 0.1189, 0.3644], ["Y", "4e", 0.5, 0.1199, 0.1241], ["Sc", "2b", 0.5, 0, 0.4876], ["Sc", "8f", 0.2506, 0.1672, 0.7441], ["Sn", "2a", 0, 0, 0.6437], ["Sn", "2b", 0.5, 0, 0.8397], ["Sn", "4d", 0, 0.2002, 0.0446], ["Sn", "4e", 0.5, 0.1955, 0.4457]], "relaxed_in": "r²SCAN", "starting_structure": "a guess, made by putting other elements into another crystal's structure, and relaxing or resizing it with learned potentials"}, "values": {"curie_temperature_K": null, "mean_field_temperature_K": null, "curie_weiss_temperature_K": 34, "model_keeps_the_order": false, "magnon_bandwidth_meV": null, "mean_spins_with_what_they_induce_μB": {"Sc1": 0.09, "Sc2": 0.32}, "chief_couplings": [{"pair": "Sc2–Sc2", "distance_Å": 3.13, "neighbours": 2, "J_meV": 2.44}, {"pair": "Sc2–Sc2", "distance_Å": 5.04, "neighbours": 3, "J_meV": 1.82}, {"pair": "Sc2–Sc2", "distance_Å": 5.93, "neighbours": 1, "J_meV": -0.27}, {"pair": "Sc2–Sc2", "distance_Å": 5.93, "neighbours": 5, "J_meV": -0.1}, {"pair": "Sc2–Sc2", "distance_Å": 8.04, "neighbours": 6, "J_meV": -0.37}, {"pair": "Sc2–Sc2", "distance_Å": 8.71, "neighbours": 4, "J_meV": 0.27}, {"pair": "Sc2–Sc2", "distance_Å": 8.76, "neighbours": 2, "J_meV": 0.32}, {"pair": "Sc1–Sc2", "distance_Å": 3.72, "neighbours": 4, "J_meV": 0.72}]}, "ground_state": {"method": "r²SCAN", "program": "dft", "energy_above_hull_meV_per_atom": 4, "magnetic_order": "ferromagnetic", "kind_of_order_is_decided_in_this_method": false}, "notes_on_the_results": {"notes": ["No d or f shell in it has a moment of over 0.25 μB, so the model takes the atoms with the largest moments for its spins. Such moments needn't act as rigid spins, so its temperatures may be far off.", "In this calculation it is a metal. The moment on Y3 (0.11 μB) counts as induced, and not as a spin. Induced moments are by Hirshfeld's partitioning.", "All of one atom's couplings add up to: Sc1 +3.02, Sc2 +9.30 meV. The model fades them out between 12 and 24 Å, and each sum is of the faded ones, though the chief couplings are given whole.", "Cooled in UppASD, the model ends in another collinear order, 0.57 meV per spin below this order. That gain is 12.4% of the cooled state's energy. In that state the Sc2–Sc2 pairs at 3.13 Å that are parallel in this order have a mean cosine of 0.00, and the Sc2–Sc2 pairs at 8.04 Å that are parallel in this order have a mean cosine of −1.00.", "In a classical Monte Carlo (UppASD) the cooled state orders at 25 K, against 40 K in mean field. Since that state isn't the collinear order that was calculated, neither of its temperatures is given as a value. Couplings from small turns may not hold so far from the calculated order, so they suggest only that turning some spins would lower it. Moments this small change their size as they turn, which the model leaves out, so the temperatures may be wrong by a factor of two or more.", "The response is on a k-mesh of 288 points, with a smearing of 0.1 eV.", "A metal's distant couplings converge slowly. In our test on 142 metals of up to 16 atoms, by the force theorem, a k-mesh 1.5 times as fine, with the couplings faded out by 36 Å, changed the mean-field temperature by a median 1%. It changed those stiffnesses and magnon speeds that we would give as values by a median 3%, and one in ten by over 14%, and it reversed the order's stability against small turns in 9 of the metals.", "The remaining notes are on the crystal's structure and ground state.", "The magnetic order is undecided, since the lowest states are too close to rank with confidence. DFT often gives a metal weak moments that the real one lacks, so this one's may not be real."]}, "run_times": {"this_property": ["r²SCAN single point (16 atoms, 45 k-points, spin-polarised, light settings): 46 s on 4 vCPUs (AMD EPYC).", "r²SCAN single point with exchange couplings (16 atoms, 288 k-points, spin-polarised): 26 min on 60 vCPUs (Intel Xeon).", "UppASD, classical Heisenberg Monte Carlo temperature scan with the model's ground state (5 spins and 1,814 couplings per cell, supercells of some thousands of spins): 8.3 min on 2 vCPUs (AMD EPYC).", "Together these used 26 vCPU-hours."]}}